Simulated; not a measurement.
{"step": "cyclo[C(CC)CCCHCHCH]* → cyclo[C(C)CCCHCHCH]* + C*", "face": "Ru(10-15)", "method": "r²SCAN+rVV10 single points in two plane-wave PAW programs, our DFT code and VASP 6.6.1 (at 600 eV, mostly on its GW or hard potentials, with real-space projectors and from a rough start in RPBE), on a saddle and the minima on its two sides, as rev-vdW-DF2 made them from a learned potential's path. They share the slab of 80 atoms, the k-mesh and the smearing. Both values are without spin, so that they can be compared. rev-vdW-DF2 found no moment at the saddle, though r²SCAN may have a lower, magnetic state. The minima needn't be the lowest states of the reactants and products, and a star marks what is adsorbed. This tests the programs, and says nothing of the functional's own error.", "bonded": {"before": "C to 3 Ru; C to 2 Ru (×3); C to 1 Ru (×4)", "top": "C to 3 Ru; C to 2 Ru (×3); C to 1 Ru (×4)", "after": "C to 3 Ru (×3); C to 1 Ru (×4); C to 2 Ru"}, "top_above_the_minimum_before_it_eV": {"our DFT code": 1.511, "VASP": 1.511, "difference": "0.000 eV, 0.0% of their mean size"}, "top_above_the_minimum_after_it_eV": {"our DFT code": 0.705, "VASP": 0.705, "difference": "0.000 eV, 0.0% of their mean size"}, "run_times": ["r²SCAN+rVV10 single point on a slab in our DFT code, with a search for lower electronic states, 3 runs (91 atoms): 269 to 1,022 s each on 16 vCPUs (AMD EPYC, Intel Xeon)."]}